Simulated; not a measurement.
{"material": "F-43m ZnS(110) on F-43m NbRuSb(110)", "family": "junctions of semiconductors and insulators", "design": {"substrate": "NbRuSb", "film": "ZnS", "fit": 1}, "method": "One abrupt interface between two stoichiometric slabs in vacuum, at 0 K, with the film strained to the substrate. Indices are on the axes of each space group's standard setting. Each crystal was relaxed beforehand in r²SCAN+rVV10 in VASP. The learned potential PET-MAD ranked its faces and endings, and with D3 chose the arrangement, and but for magnetic metals and some other magnets set the film's thinning and inner displacements and each slab's far face, which DFT holds as they are. r²SCAN+rVV10 in our DFT code (PAW, 480 eV, dipole correction) relaxed up to 6 Å on each side of the interface, and the same atoms of each slab alone, for up to three pairs of endings. The values are those of the pair with the highest work of separation less the cost of its two cuts, which is the potential's less what the bare slabs gain in DFT. Band edges are those of the unstrained bulk crystals in HSE06, plus any spin–orbit shift from r²SCAN in VASP, lined up by the atoms' potentials in each slab's middle, and followed to the interface along any field there.", "check_against_measurements": {"summary": "The valence offsets were compared with published measurements on 103 pairs, whatever face was measured, and the conduction offsets on 40, many of them derived from measured gaps. They were 0.91 and 0.93 eV off (root mean square). Half of the valence offsets were within 0.38 eV, but 19 missed by over 1 eV, and the worst by 3.9 eV. Sorted afterwards, those with a face that is said to be made neutral by a partly filled plane, or with a warning of a field, did no better than predicting no change, and those with a gap of over 6 eV were about 1.2 eV off. The work and the dipole are unchecked. About a fifth of the library was added after this comparison: most of its magnets, ordered alloys and semimetals, every crystal of over 24 atoms, and those with Pr, Nd or a noble gas.", "properties": {"valence offset": {"bar": "missed, with a mean error in a change of 0.92 eV, against a bar of 0.35 and 1.76 for predicting no change", "least_change_taken_as_resolved": "0.95 eV"}, "conduction offset": {"bar": "missed, with a mean error in a change of 0.70 eV, against a bar of 0.35 and 1.42 for predicting no change", "least_change_taken_as_resolved": "0.95 eV"}}}, "known_limit": "Our DFT code often warns that a k-mesh, which is shifted off Γ, lacks the crystal's symmetry. For 107 bulk crystals with that warning, the HSE06 gaps were within 0.1 eV of VASP's. Its effect on the slabs is untested.", "warnings": ["Nothing tests how far the two crystals would react in time, or whether this interface could be grown. Other faces, endings or oxygen contents can give very different values."], "caution": "Some of these results are doubtful; see the notes after them.", "substrate": {"formula": "NbRuSb", "space_group": "F-43m", "lattice_lengths_A": [6.15, 6.15, 6.15], "face": "(110)", "cells_in_the_ending": 1, "outer_planes_before_relaxing": "NbRuSb, NbRuSb at 2.2 Å", "on_the_relaxed_bare_face": "each element's outermost atom lies at a depth of 0.0 Å for Sb, 0.4 Å for Nb and 0.4 Å for Ru", "hse06_gap_eV": 0.99, "r2scan_rvv10_gap_without_spin_orbit_coupling_eV": 0.56, "spin_orbit_coupling_included": true, "bare_ionisation_energy_eV": 4.67, "bare_electron_affinity_eV": 3.67}, "film": {"formula": "ZnS", "space_group": "F-43m", "lattice_lengths_A": [5.37, 5.37, 5.37], "face": "(110)", "cells_in_the_ending": 1, "outer_planes_before_relaxing": "ZnS, ZnS at 1.9 Å", "on_the_relaxed_bare_face": "each element's outermost atom lies at a depth of 0.0 Å for S and 0.6 Å for Zn", "note": "The lattice lengths are the unstrained crystal's, and the bare levels the strained film's.", "hse06_gap_eV": 3.4, "r2scan_rvv10_gap_without_spin_orbit_coupling_eV": 2.7, "spin_orbit_coupling_included": true, "bare_ionisation_energy_eV": 6.78, "bare_electron_affinity_eV": 3.37}, "fit": "4 cells of ZnS(110) on 3 of NbRuSb(110), with [1-10] along [1-1-2], in 80.2 Å² and 179 atoms; the film is strained by −0.8% and −0.8% in the plane and +0.7% along its normal", "values": {"valence_offset_eV": -1.73, "conduction_offset_eV": 0.68, "work_of_separation_J_per_m2": 1.29, "shortest_distance_across_A": 2.42, "interface_dipole_eV": 0.38, "alignment": "straddling (type I), with the lower conduction edge in NbRuSb and the higher valence edge in NbRuSb"}, "standard_errors": {}, "definitions": {"valence_offset_eV": "The film's valence edge less the substrate's.", "conduction_offset_eV": "The film's conduction edge less the substrate's.", "work_of_separation_J_per_m2": "The energy to part the interface into two relaxed slabs, with the film still strained.", "shortest_distance_across_A": "The shortest distance between an atom of the substrate and one of the film.", "interface_dipole_eV": "How far joining raises the film's levels against the substrate's, from where a common vacuum level puts them."}, "search": ["the learned potential PET-MAD, with D3's dispersion, relaxed 32 placings, and has a work of separation of 1.34 J/m² for this one", "NbRuSb ends, before relaxing and in one cell of its face, in NbRuSb, NbRuSb at 2.2 Å", "ZnS ends, before relaxing and in one cell of its face, in ZnS, ZnS at 1.9 Å"], "other_endings": [], "bonding": "shortest distance across 2.42 Å (Zn–Ru, the film's atom first); contacts within 1.17 times their covalent radii and 0.7 Å of both atoms' shortest: Zn–Ru 2.5 per nm² at 2.42–2.60 Å, S–Ru 3.7 per nm² at 2.46–2.48 Å, S–Nb 6.2 per nm² at 2.52–2.72 Å, Zn–Sb 5.0 per nm² at 2.69–2.85 Å, Zn–Nb 3.7 per nm² at 2.81–2.97 Å", "structure": {"cell_A": [[4.349, 6.15, 0.0], [-8.697, 6.15, 0.0], [0.0, 0.0, 56.0]], "symbols": "Nb Ru Sb Nb Ru Sb Nb Ru Sb Nb Ru Sb Nb Ru Sb Nb Ru Sb Nb Ru Sb Nb Ru Sb Nb Ru Sb Nb Ru Sb Nb Ru Sb Nb Ru Sb Nb Ru Sb Nb Ru Sb Nb Ru Sb Nb Ru Sb Nb Ru Sb Nb Ru Sb Nb Ru Sb Nb Ru Sb Nb Ru Sb Nb Ru Sb Nb Ru Sb Nb Ru Sb Nb Ru Sb Nb Ru Sb Nb Ru Sb Nb Ru Sb Nb Ru Sb Nb Ru Sb Nb Ru Sb Nb Ru Sb Nb Ru Sb Zn S Zn S Zn S Zn S Zn S Zn S Zn S Zn S Zn S Zn S Zn S Zn S Zn S Zn S Zn S Zn S Zn S Zn S Zn S Zn S Zn S Zn S Zn S Zn S Zn S Zn S Zn S Zn S Zn S Zn S Zn S Zn S Zn S Zn S Zn S Zn S Zn S Zn S Zn S Zn S", "substrate_atoms": 99, "positions_from_the_learned_potential_A": [[-0.0, 6.2, 7.62], [-2.17, 7.69, 7.64], [-4.35, 9.34, 7.33], [-2.17, 9.21, 9.59], [-4.35, 4.67, 9.64], [-2.17, 6.14, 9.71], [-4.35, 6.16, 11.85], [-2.18, 7.69, 11.85], [-4.35, 3.08, 11.8], [-2.17, 9.22, 13.99], [-4.35, 10.76, 13.99], [-2.17, 6.15, 13.99], [-4.35, 6.15, 16.17], [-2.17, 7.69, 16.17], [-4.35, 9.22, 16.17], [-2.17, 9.22, 18.34], [-4.35, 10.76, 18.34], [-2.17, 6.15, 18.34], [-4.35, 6.15, 20.52], [-2.17, 7.69, 20.52], [-4.35, 9.22, 20.52], [-2.17, 9.22, 22.69], [-4.35, 10.76, 22.69], [-2.17, 6.15, 22.69], [-4.37, 6.15, 24.85], [-2.18, 7.71, 24.85], [-4.39, 9.22, 24.86], [-2.24, 9.2, 26.97], [-4.35, 10.72, 27.08], [-2.14, 6.12, 26.96], [-4.21, 6.07, 29.22], [-2.23, 7.52, 29.14], [-4.27, 9.24, 29.34], [-4.35, 6.2, 7.62], [-6.52, 7.69, 7.64], [-0.0, 3.19, 7.33], [-6.52, 9.21, 9.59], [-4.35, 10.82, 9.64], [-6.52, 6.14, 9.71], [0.0, 0.01, 11.85], [-6.52, 7.69, 11.85], [-4.35, 9.23, 11.8], [-6.52, 9.22, 13.99], [0.0, 4.61, 13.99], [-6.52, 6.15, 13.99], [0.0, 0.0, 16.17], [-6.52, 7.69, 16.17], [-0.0, 3.07, 16.17], [2.17, 3.07, 18.34], [0.0, 4.61, 18.34], [-6.52, 6.15, 18.34], [0.0, 0.0, 20.52], [-6.52, 7.69, 20.52], [0.0, 3.07, 20.52], [2.17, 3.07, 22.69], [0.0, 4.61, 22.69], [-6.52, 6.15, 22.69], [-8.67, 6.13, 24.87], [-6.54, 7.66, 24.9], [0.02, 3.06, 24.86], [-6.51, 9.18, 27.12], [0.03, 4.59, 27.04], [-6.54, 6.16, 27.13], [4.26, 6.16, 29.22], [-6.54, 7.64, 29.31], [-0.1, 3.13, 29.31], [-0.0, 0.06, 7.62], [-2.17, 1.54, 7.64], [-4.35, 3.19, 7.33], [-2.17, 3.06, 9.59], [0.0, 4.67, 9.64], [2.17, 6.14, 9.71], [0.0, 6.16, 11.85], [-2.18, 1.54, 11.85], [-0.0, 3.08, 11.8], [-2.17, 3.07, 13.99], [-4.35, 4.61, 13.99], [2.17, 6.15, 13.99], [-0.0, 6.15, 16.17], [2.17, 7.69, 16.17], [-4.35, 3.07, 16.17], [-2.17, 3.07, 18.34], [-4.35, 4.61, 18.34], [2.17, 6.15, 18.34], [-0.0, 6.15, 20.52], [2.17, 7.69, 20.52], [0.0, 9.22, 20.52], [-2.17, 3.07, 22.69], [-4.35, 4.61, 22.69], [2.17, 6.15, 22.69], [0.01, 6.15, 24.83], [2.18, 7.68, 24.84], [0.0, 9.22, 24.85], [-2.14, 3.05, 26.99], [-4.35, 4.67, 26.97], [2.19, 6.1, 26.94], [0.05, 6.06, 29.12], [2.15, 7.64, 29.07], [-0.05, 9.08, 28.85], [-2.62, 8.42, 48.1], [-2.4, 10.57, 48.67], [-1.21, 5.12, 46.71], [-1.23, 7.44, 46.6], [-2.32, 8.2, 44.69], [-4.51, 7.45, 44.74], [-3.4, 11.27, 42.8], [-1.23, 7.44, 42.8], [-2.31, 8.2, 40.89], [-2.32, 10.51, 40.89], [-1.22, 5.12, 38.98], [-1.23, 7.44, 38.98], [-2.31, 8.2, 37.07], [-4.5, 7.44, 37.07], [-1.18, 5.05, 35.14], [-1.19, 7.36, 35.2], [-2.21, 8.0, 33.27], [-4.47, 7.47, 33.41], [-1.22, 4.85, 31.32], [-1.2, 7.24, 31.32], [1.73, 5.34, 48.1], [1.95, 7.49, 48.67], [-5.56, 8.2, 46.71], [-5.58, 10.51, 46.6], [2.03, 5.13, 44.69], [-0.16, 4.37, 44.74], [0.95, 8.2, 42.8], [-5.58, 10.51, 42.8], [2.04, 5.12, 40.89], [2.03, 7.44, 40.89], [-5.57, 8.2, 38.98], [-5.58, 10.51, 38.98], [2.04, 5.12, 37.07], [-0.15, 4.36, 37.07], [-5.63, 8.32, 35.25], [3.04, 4.47, 34.99], [1.93, 5.37, 33.0], [-0.1, 4.28, 33.23], [-5.42, 7.76, 31.45], [2.16, 5.68, 30.58], [-4.8, 5.34, 48.1], [-4.58, 7.49, 48.67], [0.96, 8.2, 46.71], [-3.41, 4.36, 46.6], [-4.49, 5.13, 44.69], [-2.34, 10.52, 44.74], [-5.57, 8.2, 42.8], [-3.41, 4.36, 42.8], [-4.48, 5.12, 40.89], [-4.5, 7.44, 40.89], [0.95, 8.2, 38.98], [-3.41, 4.36, 38.98], [-4.48, 5.12, 37.07], [-2.32, 10.51, 37.07], [0.93, 8.24, 35.23], [-3.4, 4.39, 35.17], [-4.54, 5.15, 33.34], [-2.29, 10.31, 33.29], [1.06, 8.34, 31.3], [-3.56, 4.69, 31.32], [-0.45, 2.27, 48.1], [-0.23, 4.42, 48.67], [-3.39, 11.27, 46.71], [-7.75, 7.44, 46.6], [-0.14, 2.05, 44.69], [2.01, 7.45, 44.74], [-1.22, 5.12, 42.8], [-7.76, 7.44, 42.8], [-0.13, 2.05, 40.89], [-0.15, 4.36, 40.89], [-3.4, 11.27, 38.98], [-7.76, 7.44, 38.98], [-0.13, 2.05, 37.07], [2.03, 7.44, 37.07], [-3.43, 11.23, 35.16], [-7.74, 7.4, 35.16], [-0.09, 1.97, 33.23], [2.0, 7.65, 33.3], [-3.35, 10.75, 31.35], [-7.71, 6.94, 31.45]], "relaxed_positions_A": [[0.0, 6.2, 7.62], [-2.17, 7.69, 7.64], [-4.35, 9.34, 7.33], [-2.17, 9.21, 9.59], [-4.35, 4.67, 9.64], [-2.17, 6.14, 9.71], [-4.35, 6.16, 11.85], [-2.18, 7.69, 11.85], [-4.35, 3.08, 11.8], [-2.17, 9.22, 13.99], [-4.35, 10.76, 13.99], [-2.17, 6.15, 13.99], [-4.35, 6.15, 16.17], [-2.17, 7.69, 16.17], [-4.35, 9.22, 16.17], [-2.17, 9.22, 18.34], [-4.35, 10.76, 18.34], [-2.17, 6.15, 18.34], [-4.35, 6.15, 20.52], [-2.17, 7.69, 20.52], [-4.35, 9.22, 20.52], [-2.17, 9.22, 22.69], [-4.35, 10.76, 22.69], [-2.17, 6.15, 22.69], [-4.37, 6.16, 24.86], [-2.18, 7.7, 24.85], [-4.38, 9.23, 24.88], [-2.22, 9.18, 27.0], [-4.37, 10.74, 27.1], [-2.18, 6.13, 26.99], [-4.23, 6.0, 29.3], [-2.21, 7.51, 29.19], [-4.25, 9.23, 29.3], [-4.35, 6.2, 7.62], [-6.52, 7.69, 7.64], [-0.0, 3.19, 7.33], [-6.52, 9.21, 9.59], [-4.35, 10.82, 9.64], [-6.52, 6.14, 9.71], [0.0, 0.01, 11.85], [-6.52, 7.69, 11.85], [-4.35, 9.23, 11.8], [-6.52, 9.22, 13.99], [0.0, 4.61, 13.99], [-6.52, 6.15, 13.99], [0.0, 0.0, 16.17], [-6.52, 7.69, 16.17], [0.0, 3.07, 16.17], [2.17, 3.07, 18.34], [0.0, 4.61, 18.34], [-6.52, 6.15, 18.34], [0.0, 0.0, 20.52], [-6.52, 7.69, 20.52], [0.0, 3.07, 20.52], [2.17, 3.07, 22.69], [0.0, 4.61, 22.69], [-6.52, 6.15, 22.69], [-8.68, 6.14, 24.88], [-6.55, 7.68, 24.92], [0.01, 3.08, 24.87], [-6.53, 9.19, 27.16], [0.01, 4.61, 27.06], [-6.52, 6.15, 27.13], [4.25, 6.17, 29.25], [-6.52, 7.61, 29.36], [-0.12, 3.15, 29.28], [0.0, 0.06, 7.62], [-2.17, 1.54, 7.64], [-4.35, 3.19, 7.33], [-2.17, 3.06, 9.59], [0.0, 4.67, 9.64], [2.17, 6.14, 9.71], [0.0, 6.16, 11.85], [-2.18, 1.54, 11.85], [0.0, 3.08, 11.8], [-2.17, 3.07, 13.99], [-4.35, 4.61, 13.99], [2.17, 6.15, 13.99], [0.0, 6.15, 16.17], [2.17, 7.69, 16.17], [-4.35, 3.07, 16.17], [-2.17, 3.07, 18.34], [-4.35, 4.61, 18.34], [2.17, 6.15, 18.34], [0.0, 6.15, 20.52], [2.17, 7.69, 20.52], [0.0, 9.22, 20.52], [-2.17, 3.07, 22.69], [-4.35, 4.61, 22.69], [2.17, 6.15, 22.69], [-0.0, 6.14, 24.85], [2.18, 7.68, 24.85], [0.0, 9.21, 24.83], [-2.17, 3.06, 27.0], [-4.36, 4.67, 26.9], [2.17, 6.12, 26.97], [0.04, 6.12, 29.17], [2.13, 7.66, 29.1], [-0.09, 9.24, 28.94], [-2.58, 8.39, 48.14], [-2.36, 10.54, 48.71], [-1.17, 5.1, 46.75], [-1.19, 7.41, 46.64], [-2.27, 8.18, 44.72], [-4.47, 7.42, 44.77], [-3.35, 11.25, 42.84], [-1.19, 7.41, 42.84], [-2.27, 8.17, 40.93], [-2.28, 10.49, 40.93], [-1.18, 5.1, 39.02], [-1.19, 7.41, 39.02], [-2.27, 8.17, 37.11], [-4.45, 7.41, 37.1], [-1.13, 5.03, 35.16], [-1.15, 7.34, 35.24], [-2.16, 7.98, 33.29], [-4.43, 7.46, 33.45], [-1.14, 4.81, 31.36], [-1.12, 7.21, 31.37], [1.77, 5.32, 48.14], [1.99, 7.47, 48.71], [-5.52, 8.17, 46.75], [-5.54, 10.49, 46.64], [2.07, 5.1, 44.72], [-0.12, 4.35, 44.77], [1.0, 8.17, 42.84], [-5.54, 10.49, 42.84], [2.08, 5.1, 40.93], [2.07, 7.41, 40.93], [-5.53, 8.17, 39.02], [-5.54, 10.49, 39.02], [2.08, 5.1, 37.11], [-0.1, 4.34, 37.1], [-5.59, 8.31, 35.27], [3.08, 4.45, 35.03], [1.96, 5.38, 32.98], [-0.01, 4.22, 33.28], [-5.31, 7.76, 31.44], [2.17, 5.67, 30.58], [-4.75, 5.32, 48.14], [-4.53, 7.47, 48.71], [1.0, 8.17, 46.75], [-3.36, 4.34, 46.64], [-4.45, 5.1, 44.72], [-2.29, 10.5, 44.77], [-5.53, 8.17, 42.84], [-3.36, 4.34, 42.84], [-4.44, 5.1, 40.93], [-4.45, 7.41, 40.93], [1.0, 8.17, 39.02], [-3.36, 4.34, 39.02], [-4.44, 5.1, 37.11], [-2.28, 10.49, 37.1], [0.98, 8.21, 35.26], [-3.35, 4.35, 35.25], [-4.49, 5.15, 33.43], [-2.25, 10.3, 33.29], [1.08, 8.41, 31.36], [-3.45, 4.67, 31.48], [-0.4, 2.24, 48.14], [-0.19, 4.39, 48.71], [-3.34, 11.24, 46.75], [-7.71, 7.41, 46.64], [-0.1, 2.03, 44.72], [2.06, 7.42, 44.77], [-1.18, 5.1, 42.84], [-7.71, 7.41, 42.84], [-0.09, 2.02, 40.93], [-0.1, 4.34, 40.93], [-3.35, 11.25, 39.02], [-7.71, 7.41, 39.02], [-0.09, 2.02, 37.11], [2.07, 7.41, 37.1], [-3.39, 11.19, 35.17], [-7.69, 7.36, 35.2], [-0.03, 1.91, 33.24], [2.06, 7.63, 33.33], [-3.27, 10.74, 31.3], [-7.68, 6.92, 31.44]], "largest_force_eV_per_A": 0.034}, "notes_on_the_results": {"warnings": ["Alone, the slab of NbRuSb has states deep in its gap, as a face that isn't fully reconstructed does. Its bare levels, the dipole and the work may therefore be far from a real surface's, and so may the line-up where the crystals hardly bond.", "The joined cell has rearranged, moving an atom of S in ZnS by 1.8 Å, and another search could end elsewhere.", "The crystals have begun to react or mix, and the values include that. These atoms have lost at least half of their shortest bonds to their own crystal, and are bonded to the other: 1 S of ZnS (from Zn to Ru)."]}, "run_times": ["structure search with the learned potential PET-MAD and D3 (179 atoms): 407 s on 16 vCPUs (AMD EPYC).", "r²SCAN+rVV10 potentials and edges of a bulk crystal in our DFT code, 2 runs (2 to 3 atoms): 4 to 7 s each on 16 vCPUs (AMD EPYC, Intel Xeon).", "HSE06 band edges of a bulk crystal in our DFT code, 2 runs (2 to 3 atoms): 9 s each on 16 vCPUs (AMD EPYC, Intel Xeon).", "r²SCAN+rVV10 relaxation of a slab in our DFT code, 3 runs (80 to 179 atoms): 24 to 687 s each on 16 vCPUs (AMD EPYC, Intel Xeon).", "r²SCAN+rVV10 single point of a slab in our DFT code, 3 runs (80 to 179 atoms): 32 to 462 s each on 16 vCPUs (AMD EPYC)."]}